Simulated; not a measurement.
{"material": "amorphous Si₅₆Mg₄₄ oxynitride with 28% N", "family": "silicate, aluminate and oxynitride glasses", "design": {"Al": 0, "Mg": 44, "Sr": 0, "La": 0, "Y": 0, "Sc": 0, "Ta": 0, "Ti": 0, "nitrogen": 28}, "nominal_atomic_percent": {"Si": 23.64, "Mg": 18.58, "O": 41.6, "N": 16.18}, "method": "One small cell of this glass, which a learned potential quenched from the melt. r²SCAN in the DFT code relaxed the atoms without spin, in a cell whose volume the potential had set, and HSE06 was run on the result. A gap lies between a cell's highest filled and lowest empty levels at Γ, so tail and defect states count. The formation energy is from the elements' crystals and O₂ and N₂ molecules, with no correction. The quench is many orders of magnitude faster than any real melt's, and the glass has no hydrogen or pores, so a deposited film may be denser or lighter. This composition may crystallise, unmix or lose nitrogen when it is really melted.", "check_against_measurements": "None of these values has been checked against measurements.", "atoms_in_the_cell": {"Mg": 15, "N": 12, "O": 33, "Si": 18}, "shows_crystalline_order": false, "formation_energy_ev_per_atom": -2.357, "r2scan_gap_ev": 3.004, "hse06_gap_ev": 3.908, "relaxation": {"converged": true, "steps": 5, "energy_change_ev": -0.095, "largest_force_left_ev_per_angstrom": 0.033}, "structure_from_the_learned_potential": {"cubic_cell_side_angstrom": 9.812, "positions_angstrom": {"Mg": [[4.193, 3.554, 7.18], [6.172, 0.978, 6.007], [6.627, 0.711, 3.203], [9.394, 9.699, 5.229], [4.238, 5.152, 1.601], [3.404, 5.617, 4.643], [1.365, 3.111, 5.721], [9.64, 6.224, 4.114], [9.643, 4.937, 1.559], [6.824, 6.402, 8.951], [9.784, 1.635, 2.928], [9.102, 8.44, 1.785], [4.544, 2.233, 0.239], [1.558, 5.119, 8.681], [8.721, 5.494, 6.779]], "N": [[9.701, 1.868, 4.975], [7.843, 7.182, 3.483], [0.748, 7.863, 5.091], [2.914, 7.967, 2.974], [4.95, 7.614, 8.201], [5.258, 7.669, 4.917], [2.85, 6.52, 0.315], [8.25, 2.201, 8.972], [7.291, 2.633, 6.304], [5.288, 3.869, 2.88], [3.716, 0.381, 9.563], [4.575, 9.69, 6.899]], "O": [[7.393, 9.445, 4.96], [2.935, 2.116, 6.636], [5.288, 1.621, 4.421], [0.589, 6.795, 1.977], [6.376, 0.169, 9.217], [1.572, 5.34, 5.357], [3.426, 5.152, 7.97], [7.515, 4.744, 8.103], [3.093, 7.208, 6.212], [5.418, 9.245, 2.563], [0.579, 9.54, 3.165], [7.651, 7.157, 0.806], [4.372, 4.086, 5.348], [1.927, 9.634, 7.675], [0.728, 3.385, 2.458], [5.584, 2.802, 8.352], [5.315, 5.505, 9.798], [8.251, 0.459, 1.46], [0.618, 3.397, 7.525], [2.941, 2.66, 3.693], [7.743, 2.602, 3.404], [0.623, 6.432, 7.509], [1.023, 1.472, 9.512], [6.48, 2.255, 1.179], [2.583, 9.778, 5.062], [8.793, 4.556, 5.004], [2.725, 5.108, 2.872], [7.626, 7.077, 6.259], [0.291, 4.12, 9.786], [7.578, 4.857, 1.948], [3.153, 3.327, 1.052], [1.446, 8.822, 0.562], [5.38, 6.671, 2.422]], "Si": [[4.085, 6.24, 9.014], [2.04, 7.464, 1.427], [7.425, 1.17, 0.243], [0.11, 2.739, 8.922], [1.759, 8.785, 4.033], [7.15, 3.149, 7.908], [4.536, 3.014, 4.118], [2.948, 0.524, 6.561], [7.033, 6.514, 2.166], [2.342, 3.578, 2.444], [8.419, 2.944, 5.079], [2.041, 0.177, 9.322], [1.471, 6.776, 6.179], [4.53, 7.968, 6.483], [4.68, 8.023, 3.204], [4.898, 9.399, 8.671], [6.759, 3.455, 2.366], [7.077, 7.771, 4.916]]}}, "structure_relaxed_by_dft": {"cubic_cell_side_angstrom": 9.812, "positions_angstrom": {"Mg": [[4.217, 3.56, 7.17], [6.162, 0.986, 6.007], [6.624, 0.708, 3.23], [9.382, 9.717, 5.259], [4.223, 5.146, 1.589], [3.416, 5.621, 4.634], [1.396, 3.086, 5.702], [9.692, 6.209, 4.095], [9.614, 4.929, 1.511], [6.819, 6.367, 8.962], [0.011, 1.649, 2.948], [9.107, 8.439, 1.81], [4.538, 2.247, 0.285], [1.551, 5.094, 8.628], [8.706, 5.511, 6.757]], "N": [[9.709, 1.874, 4.977], [7.85, 7.19, 3.499], [0.742, 7.879, 5.099], [2.916, 7.978, 2.963], [4.945, 7.604, 8.202], [5.265, 7.665, 4.914], [2.854, 6.502, 0.328], [8.261, 2.192, 8.952], [7.278, 2.648, 6.298], [5.245, 3.828, 2.854], [3.719, 0.39, 9.573], [4.576, 9.685, 6.91]], "O": [[7.383, 9.447, 4.968], [2.958, 2.117, 6.636], [5.261, 1.604, 4.43], [0.588, 6.796, 1.977], [6.385, 0.153, 9.218], [1.583, 5.364, 5.352], [3.428, 5.159, 7.961], [7.53, 4.744, 8.095], [3.089, 7.227, 6.232], [5.431, 9.244, 2.561], [0.6, 9.552, 3.167], [7.647, 7.133, 0.816], [4.357, 4.075, 5.332], [1.926, 9.646, 7.671], [0.719, 3.426, 2.456], [5.587, 2.818, 8.38], [5.3, 5.493, 9.786], [8.267, 0.434, 1.442], [0.63, 3.375, 7.496], [2.902, 2.657, 3.687], [7.726, 2.586, 3.421], [0.611, 6.433, 7.499], [1.048, 1.484, 9.506], [6.487, 2.23, 1.189], [2.595, 9.792, 5.061], [8.811, 4.56, 5.0], [2.731, 5.118, 2.875], [7.614, 7.113, 6.298], [0.286, 4.113, 9.753], [7.562, 4.85, 1.974], [3.131, 3.351, 1.05], [1.441, 8.821, 0.547], [5.374, 6.665, 2.428]], "Si": [[4.074, 6.232, 9.016], [2.044, 7.466, 1.415], [7.44, 1.169, 0.24], [0.121, 2.734, 8.893], [1.768, 8.788, 4.042], [7.144, 3.153, 7.9], [4.504, 2.99, 4.115], [2.96, 0.527, 6.561], [7.032, 6.515, 2.19], [2.334, 3.6, 2.445], [8.426, 2.953, 5.09], [2.047, 0.183, 9.315], [1.47, 6.785, 6.184], [4.532, 7.967, 6.485], [4.68, 8.029, 3.201], [4.895, 9.4, 8.679], [6.743, 3.443, 2.39], [7.077, 7.772, 4.934]]}}, "run_times": ["a learned potential's quench at 7 K/ps in LAMMPS, 4 melts to a run, 4 runs (398 to 405 atoms): 3,755 to 3,980 s each on 4 vCPUs (AMD EPYC).", "a learned potential's quench of 6 small cells in LAMMPS (76 atoms): 263 s on 4 vCPUs (AMD EPYC).", "r²SCAN relaxation, 6 runs (76 to 83 atoms): 20 to 39 s each on 16 vCPUs (Intel Xeon).", "r²SCAN single point, 6 runs (76 to 83 atoms): 8 to 13 s each on 16 vCPUs (Intel Xeon).", "HSE06 single point, 6 runs (76 to 83 atoms): 19 to 48 s each on 16 vCPUs (Intel Xeon)."]}